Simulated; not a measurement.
{"material": "P6₃/mmc Hf(0001) on Pmc2₁ InGaN₂(010) [wurtzite (10-10)]", "family": "metals on semiconductors and insulators", "design": {"substrate": "InGaN2", "film": "Hf", "fit": 1}, "method": "One abrupt interface between two stoichiometric slabs in vacuum, at 0 K, with the film strained to the substrate. Indices are on the axes of each space group's standard setting. Each crystal was relaxed beforehand in r²SCAN+rVV10 in VASP. The learned potential PET-MAD ranked its faces and endings, and with D3 chose the arrangement, and but for magnetic metals and some other magnets set the film's thinning and inner displacements and each slab's far face, which DFT holds as they are. r²SCAN+rVV10 in our DFT code (PAW, 480 eV, dipole correction) relaxed up to 6 Å on each side of the interface, and the same atoms of each slab alone, for up to three pairs of endings. The values are those of the pair with the highest work of separation less the cost of its two cuts, which is the potential's less what the bare slabs gain in DFT. Band edges are those of the unstrained bulk crystals in HSE06, plus any spin–orbit shift from r²SCAN in VASP, lined up by the atoms' potentials in each slab's middle, and followed to the interface along any field there.", "check_against_measurements": {"summary": "The barriers were compared with published measurements on 249 pairs, whatever face was measured and with a pair's two barriers related by its measured gap, and were 0.45 eV off for electrons and 0.53 for holes (root mean square), with the largest misses on wide gaps. Their differences between two substrates under one metal beat predicting none, though for electrons only narrowly without the gaps of over 5 eV, but those between two metals on one substrate didn't: they were 0.44 eV off against 0.38, though 70% of those measured at 0.2 eV or more had the right sign. The works were compared with those of 62 pairs, mostly from liquid drops on ceramics or glass and then raised by 28% (the median by which the solid metals' calculated surface energies exceed their liquids' measured surface tensions), and were 0.76 J/m² too high on average, most of all on nitrides, SiC and diamond, and their differences were worse than predicting none (1.04 against 0.54 J/m²). The dipole is unchecked. Where two metals' barriers were calculated to differ by 0.65 eV or more, the measured difference was typically a third of that, so a ranking of metals is the calculation's, and may not hold in real contacts. The 25 electron barriers that were calculated at 0.6 eV or less, with 1.5 eV or more for holes, were 0.5 eV too low on average. About a fifth of the library was added after this comparison: most of its magnets, ordered alloys and semimetals, every crystal of over 24 atoms, and those with Pr, Nd or a noble gas. Eleven electron barriers with those metals, seven of them Cr's, were then 0.77 eV off, or 0.43 without Cr on BN, which was 2.2 eV too low. Three more were stopped unfinished.", "properties": {"electron barrier": {"bar": "missed, with an error in a change of substrate of 0.63 eV, against a bar of 0.40 and 1.31 for predicting no change", "least_change_taken_as_resolved": "0.65 eV"}, "hole barrier": {"bar": "missed, with an error in a change of substrate of 0.80 eV, against a bar of 0.40 and 1.71 for predicting no change", "least_change_taken_as_resolved": "0.8 eV"}}, "failed": {"a barrier's change between two metals on one substrate": "an error of 0.44 eV, against a bar of 0.40 and 0.38 for predicting no change", "work of separation": "an error in a change of 1.04 J/m², against a bar of 0.45 and 0.54 for predicting no change"}}, "known_limit": "Against measurements of liquid metals on crystals with a gap, this method's works of separation did worse than predicting no change. They are those of ideal, clean faces, and can be many times the measured ones, above all on diamond, SiC and nitrides.", "warnings": ["Under this face, InGaN₂'s ordered cell has planes with unlike shares of In and Ga, where a random alloy's are alike. So its bare levels and the values belong to this ordering and ending, and needn't be the alloy's.", "InGaN₂ is a small ordered cell, which stands for a crystal whose mixed atoms are usually disordered. Its gap and band edges may differ from a random one's by a few tenths of an eV.", "Nothing tests how far the two crystals would react in time, or whether this interface could be grown. Other faces, endings or oxygen contents can give very different values."], "caution": "Some of these results are doubtful; see the notes after them.", "substrate": {"formula": "InGaN2", "space_group": "Pmc2_1", "lattice_lengths_A": [3.341, 5.848, 5.45], "face": "(010)", "cells_in_the_ending": 1, "outer_planes_before_relaxing": "InN, GaN at 1.0 Å, GaN at 2.8 Å", "on_the_relaxed_bare_face": "each element's outermost atom lies at a depth of 0.0 Å for N, 0.2 Å for In and 0.8 Å for Ga", "hse06_gap_eV": 1.59, "r2scan_rvv10_gap_without_spin_orbit_coupling_eV": 0.82, "spin_orbit_coupling_included": true, "bare_ionisation_energy_eV": 5.82, "bare_electron_affinity_eV": 4.23}, "film": {"formula": "Hf", "space_group": "P6_3/mmc", "lattice_lengths_A": [3.183, 3.183, 5.022], "face": "(0001)", "cells_in_the_ending": 1, "outer_planes_before_relaxing": "Hf, Hf at 2.5 Å", "note": "The lattice lengths are the unstrained crystal's, and the bare levels the strained film's.", "bare_work_function_eV": 4.52}, "fit": "2 cells of Hf(0001) on 1 of InGaN₂(010), with [11-20] along [100], in 18.2 Å² and 42 atoms; the film is strained by +5.0% and −1.1% in the plane and −1.0% along its normal", "values": {"electron_barrier_eV": 0.11, "hole_barrier_eV": 1.49, "work_of_separation_J_per_m2": 3.93, "shortest_distance_across_A": 2.03, "interface_dipole_eV": 0.18}, "standard_errors": {"electron_barrier_eV": 0.2, "hole_barrier_eV": 0.2, "interface_dipole_eV": 0.2}, "definitions": {"electron_barrier_eV": "The substrate's conduction edge less the Fermi level.", "hole_barrier_eV": "The Fermi level less the substrate's valence edge.", "work_of_separation_J_per_m2": "The energy to part the interface into two relaxed slabs, with the film still strained.", "shortest_distance_across_A": "The shortest distance between an atom of the substrate and one of the film.", "interface_dipole_eV": "How far joining raises the film's levels against the substrate's, from where a common vacuum level puts them.", "standard_errors": "Rough allowances for tied endings, a field in a slab, charge in r²SCAN's bands or a semimetal's gap on the k-mesh. They aren't statistical, and leave out the method's own error."}, "search": ["the learned potential PET-MAD, with D3's dispersion, relaxed 32 placings of 2 pairs of endings, and has a work of separation of 3.88 J/m² for this one", "InGaN₂ ends, before relaxing and in one cell of its face, in InN, GaN at 1.0 Å, GaN at 2.8 Å", "Hf ends, before relaxing and in one cell of its face, in Hf, Hf at 2.5 Å", "InGaN₂'s indices are on its ordered cell's axes, and its (010) is the (10-10) face of its parent wurtzite"], "other_endings": ["in the same DFT with InGaN₂ ending in GaN, InN at 1.0 Å, which ranks 0.33 J/m² behind: electron barrier −0.28 eV, hole barrier 1.87 eV, dipole −0.18 eV and work of separation 3.65 J/m², with a bare ionisation energy of 6.56 eV for InGaN₂ and Hf–N nearest across (its joined cell's furthest atom, of Hf, moved 0.19 Å; less sure, for charge in r²SCAN's own bands and a negative barrier)"], "bonding": "shortest distance across 2.03 Å (Hf–N, the film's atom first); contacts within 1.17 times their covalent radii and 0.7 Å of both atoms' shortest: Hf–N 5.5 per nm² at 2.03 Å, Hf–In 11.0 per nm² at 3.07 Å", "structure": {"cell_A": [[3.341, 0.0, 0.0], [0.0, 5.45, 0.0], [0.0, 0.0, 48.0]], "symbols": "In N Ga N N Ga N In In N Ga N N Ga N In In N Ga N N Ga N In In N Ga N N Ga N In Hf Hf Hf Hf Hf Hf Hf Hf Hf Hf", "substrate_atoms": 32, "positions_from_the_learned_potential_A": [[3.34, 5.25, 7.41], [0.0, 3.22, 7.19], [1.67, 2.71, 8.03], [1.67, 0.78, 8.23], [1.67, 3.5, 9.88], [1.67, 5.43, 10.05], [0.0, 0.57, 10.9], [0.0, 2.74, 10.95], [0.0, 5.45, 12.99], [0.0, 3.28, 13.05], [1.67, 2.72, 13.96], [1.67, 0.77, 14.06], [1.67, 3.5, 15.74], [1.67, 5.44, 15.84], [0.0, 0.55, 16.75], [0.0, 2.72, 16.81], [0.0, 5.45, 18.84], [0.0, 3.28, 18.9], [1.67, 2.72, 19.81], [1.67, 0.77, 19.91], [1.67, 3.5, 21.59], [1.67, 5.44, 21.69], [0.0, 0.55, 22.59], [0.0, 2.72, 22.66], [3.34, 0.0, 24.67], [0.0, 3.28, 24.74], [1.67, 2.72, 25.64], [1.67, 0.79, 25.75], [1.67, 3.54, 27.39], [1.67, 0.03, 27.51], [0.0, 0.56, 28.44], [0.0, 2.91, 28.59], [1.67, 3.02, 40.81], [0.0, 3.86, 38.43], [1.68, 3.02, 35.89], [0.01, 3.9, 33.49], [1.67, 3.24, 31.14], [0.0, 0.3, 40.81], [1.67, 1.13, 38.43], [0.01, 0.3, 35.89], [1.67, 1.11, 33.28], [0.0, 0.44, 30.47]], "relaxed_positions_A": [[3.34, 5.25, 7.41], [0.0, 3.22, 7.19], [1.67, 2.71, 8.03], [1.67, 0.78, 8.23], [1.67, 3.5, 9.88], [1.67, 5.43, 10.05], [0.0, 0.57, 10.9], [0.0, 2.74, 10.95], [0.0, 5.45, 12.99], [0.0, 3.28, 13.05], [1.67, 2.72, 13.96], [1.67, 0.77, 14.06], [1.67, 3.5, 15.74], [1.67, 5.44, 15.84], [0.0, 0.55, 16.75], [0.0, 2.72, 16.81], [0.0, 5.45, 18.84], [0.0, 3.28, 18.9], [1.67, 2.72, 19.81], [1.67, 0.77, 19.91], [1.67, 3.5, 21.59], [1.67, 5.44, 21.69], [0.0, 0.55, 22.59], [0.0, 2.72, 22.66], [3.34, -0.01, 24.68], [0.0, 3.28, 24.74], [1.67, 2.72, 25.65], [1.67, 0.78, 25.75], [1.67, 3.52, 27.4], [1.67, 0.01, 27.52], [0.0, 0.56, 28.45], [0.0, 2.89, 28.6], [1.67, 3.09, 40.78], [-0.0, 3.92, 38.4], [1.67, 3.09, 35.85], [0.0, 3.92, 33.48], [1.67, 3.27, 31.15], [-0.0, 0.36, 40.78], [1.67, 1.2, 38.4], [0.0, 0.37, 35.85], [1.67, 1.14, 33.33], [0.0, 0.42, 30.48]], "largest_force_eV_per_A": 0.029}, "notes_on_the_results": {"warnings": ["The Fermi level has reached r²SCAN's own conduction band, whose carriers hold it back, so the barriers are less sure. The edges are read just behind the relaxed atoms."]}, "run_times": ["structure search with the learned potential PET-MAD and D3 (42 atoms): 162 s on 16 vCPUs (AMD EPYC).", "r²SCAN+rVV10 potentials and edges of a bulk crystal in our DFT code (8 atoms): 4 s on 16 vCPUs (AMD EPYC).", "HSE06 band edges of a bulk crystal in our DFT code (8 atoms): 22 s on 16 vCPUs (AMD EPYC).", "r²SCAN+rVV10 relaxation of a slab in our DFT code, 5 runs (10 to 42 atoms): 31 to 154 s each on 16 vCPUs (AMD EPYC).", "r²SCAN+rVV10 single point of a slab in our DFT code, 5 runs (10 to 42 atoms): 11 to 182 s each on 16 vCPUs (AMD EPYC, Intel Xeon)."]}